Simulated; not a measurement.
{"property": "nucleation of a metal on a surface: a small cluster", "metal": "Ir", "atoms": 3, "substrate": "Al(111)", "series": ["Ir clusters on Al(111), by the number of atoms", "Clusters of 3 atoms on Al(111), by the metal", "Clusters of 3 Ir atoms, by the substrate"], "slab": "The slab was cut from the bulk crystal, and its lowest 32 atoms are held. Its cell has 64 atoms.", "method": "Plane-wave PAW DFT, with a dipole correction, a 3×3 k-mesh and 0.15 eV of Gaussian smearing, from which the energies are extrapolated to none. r²SCAN+rVV10 (cutoff 570 eV) chose the structures. RPBE (420 eV) and PBEsol (420 eV) relaxed those again wherever they give a value, with no wider search. Each of these has its own lattice constant. In the DFT code each final energy had a search for lower electronic states with collinear spins, which doesn't try every magnetic order. There is no spin–orbit, zero-point or thermal term, and no vibrations were calculated. The free atom is in each method's lowest state, which needn't be the real atom's.", "search": "The learned potentials PET-MAD-S v1.6.0 and PET-OMat-S v1.0.0 (with D3) relaxed 424 random, grown and altered starts, some of them as deep as the lone adatom, and any that split or came within 4.3 Å of its periodic image was dropped. r²SCAN+rVV10 at 450 eV on a 2×2 k-mesh shifted off Γ began to relax 12 of their low structures, and went on with 5, of which 2 had the full settings. A potential also chose some of the relaxations' steps, but every structure here ends on DFT's own forces (at most 0.06 eV/Å, or 0.08 in the other relaxed methods). The lone adatom was relaxed from a structure that another search had found.", "definitions": "On the learned potentials most of this metal's clusters break bonds of this surface, so flat and heaped ones aren't compared. The energies are of the lowest structure that was met by relaxing clusters onto the surface, and include any reaction, so the binding against free atoms is only a lower bound. A positive binding is a gain.", "known_errors": "This method missed our own marks against measurements. In r²SCAN+rVV10, dimers' binding on metals had a median error of 47% (0.09 eV; always guessing the measured median gives 34%), too strong in 6 of 14, with the right sign in 10 of 11 changes over 0.1 eV. Lone atoms' binding, nearly all on metals, had a median error of 26% (0.53 eV; always guessing the measured median gives 15%), too strong in 21 of 26, with the right sign in 48 of 62 changes over 0.1 eV. Whether the flat cluster of six is the lower gave the observed wetting in 50 of 59 pairs, and wrongly said 'wets' in 9 and 'does not wet' in 0, while guessing that metals alone are wetted gets 50. No nitride, silica or passivated face was among these. A search of twice the effort from another seed, on 5 random pairs of this sort, ended over 0.1 eV lower for 3 of 10 structures and as much higher for 1 (by at most 0.6 eV, or 4% of that one's binding against free atoms).", "doubts": ["Some of these results are doubtful; see the notes after them."], "energies_eV": {"binding per atom, against lone adatoms": {"r²SCAN+rVV10": 0.58, "RPBE": 0.33, "PBEsol": 0.4}, "energy per atom over the bulk metal": {"r²SCAN+rVV10": -1.55, "RPBE": -1.54, "PBEsol": -1.43}, "binding per atom, against free atoms": {"r²SCAN+rVV10": 9.13, "RPBE": 8.07, "PBEsol": 9.81}}, "agreement_on_the_sign": {"binding per atom, against lone adatoms": "all 3 methods agree"}, "structures_in_r²SCAN+rVV10": {"surface_cell_ang": [[11.28, 0.0], [5.64, 9.77]], "lowest": {"shape": "planar", "distances_between_neighbours_ang": [3.08, 3.13], "each_atom's_nearest_in_the_slab_ang": ["Al 2.48, Al 2.48, Al 2.48, Al 2.59, Al 2.59, Al 2.64", "Al 2.50, Al 2.55, Al 2.57, Al 2.58, Al 2.59, Al 2.63", "Al 2.51, Al 2.55, Al 2.58, Al 2.60, Al 2.60, Al 2.65"], "heights_over_the_clean_slab's_highest_atom_but_H_ang": [-0.5, -0.28, -0.3], "slab_bonds_parted": {"Al–Al": 15}, "largest_move_of_a_slab_atom_but_H_ang": 2.43, "atoms'_Hirshfeld_moments_muB": [0.0, 0.0, 0.0], "moment_of_the_cell_muB": 0.0, "work_function_eV": 4.3, "binding_within_the_cluster_lifted_off_and_frozen_eV": 3.06, "binding_of_that_frozen_cluster_to_the_slab_eV": 24.32, "distance_to_its_periodic_image_ang": 7.1, "atoms_from_its_middle_ang": ["Ir 1.01 0.03 -0.14", "Ir -0.47 -2.71 0.08", "Ir -0.55 2.68 0.06"], "nearest_slab_atoms_ang": ["Al 0.98 1.73 -1.94", "Al 2.45 -0.79 -1.99", "Al -0.42 -0.85 -1.97", "Al 0.00 -1.28 2.08", "Al 0.03 1.37 2.12", "Al -0.41 4.17 -2.00", "Al -1.84 -3.24 -2.01", "Al 0.98 -3.25 -1.97", "Al 0.99 -4.83 0.33", "Al -1.81 1.70 -1.97", "Al -1.83 -4.90 0.32", "Al 2.15 -2.21 0.50", "Al 2.15 2.25 0.57", "Al -1.81 4.94 0.34", "Al -3.13 2.51 0.34", "Al -3.06 -2.38 0.34", "Al -1.57 0.09 0.37", "Al 0.99 4.83 0.32", "Al 2.27 0.03 2.43", "Al 3.90 0.01 0.42"]}}, "lone_adatom": {"binding_against_the_free_atom_eV": {"r²SCAN+rVV10": 8.54, "RPBE": 7.74, "PBEsol": 9.41}, "in_r²SCAN+rVV10": {"each_atom's_nearest_in_the_slab_ang": ["Al 2.43, Al 2.44, Al 2.44, Al 2.46, Al 2.46, Al 2.68"], "heights_over_the_clean_slab's_highest_atom_but_H_ang": [-0.49], "slab_bonds_parted": {"Al–Al": 4}, "largest_move_of_a_slab_atom_but_H_ang": 1.56, "atoms'_Hirshfeld_moments_muB": [0.0], "moment_of_the_cell_muB": 0.0, "work_function_eV": 4.13}}, "free_atom's_unpaired_electrons": {"r²SCAN+rVV10": 3.0, "RPBE": 3.0, "PBEsol": 3.0}, "bulk_metal_cohesive_energy_eV": {"r²SCAN+rVV10": 7.58, "RPBE": 6.53, "PBEsol": 8.38}, "clean_slab_in_r²SCAN+rVV10": {"work_function_eV": 4.14}, "other_runs": "Those of the lone adatom, the clean slab and the other references are in this pair's record of two atoms, and each smaller cluster's in its own.", "notes_on_the_results": {"doubts": ["On the learned potentials, bonds of the slab parted under 80% of the clusters of four that were let down on it. Such structures are many, so a lower one may well have been missed, for the lone adatom too."]}, "run_times": ["search for a cluster's structures on the learned potential PET-MAD-S v1.6.0 (67 atoms): 1,584 s on 8 vCPUs (AMD EPYC).", "search for a cluster's structures on the learned potential PET-OMat-S v1.0.0 (67 atoms): 738 s on 8 vCPUs (AMD EPYC).", "r²SCAN+rVV10 points of a first look at a cluster (first steps chosen on PET-MAD-S v1.6.0, corrected to them), in the DFT code, 3 runs (67 atoms): 123 to 195 s each on 8 vCPUs (Intel Xeon).", "r²SCAN+rVV10 points of a first look at a cluster (first steps chosen on PET-OMat-S v1.0.0, corrected to them), in the DFT code, 2 runs (67 atoms): 216 to 244 s each on 8 vCPUs (Intel Xeon).", "r²SCAN+rVV10 points that relax a cluster, with the search for lower states (first steps chosen on PET-MAD-S v1.6.0, corrected to them), in the DFT code (67 atoms): 582 s on 16 vCPUs (Intel Xeon).", "search for a cluster's structures at the lone adatom's depth, on the learned potential PET-MAD-S v1.6.0, 2 runs (67 atoms): 150 to 167 s each on 16 vCPUs (AMD EPYC).", "search for a cluster's structures at the lone adatom's depth, on the learned potential PET-OMat-S v1.0.0, 2 runs (67 atoms): 101 to 114 s each on 16 vCPUs (AMD EPYC).", "r²SCAN+rVV10 points of a first look at a cluster (first steps chosen on PET-MAD-S v1.6.0, corrected to them), in the DFT code, 3 runs (67 atoms): 19 to 24 s each on one H100.", "r²SCAN+rVV10 points of a first look at a cluster (first steps chosen on PET-OMat-S v1.0.0, corrected to them), in the DFT code, 3 runs (67 atoms): 17 to 22 s each on one H100.", "r²SCAN+rVV10 points that relax a cluster, with the search for lower states (first steps chosen on PET-OMat-S v1.0.0, corrected to them), in the DFT code (67 atoms): 26 s on one H100.", "RPBE points that relax a cluster, with the search for lower states (first steps chosen on PET-OMat-S v1.0.0, corrected to them), in the DFT code (67 atoms): 38 s on one H100.", "PBEsol points that relax a cluster, with the search for lower states (first steps chosen on PET-OMat-S v1.0.0, corrected to them), in the DFT code (67 atoms): 21 s on one H100.", "r²SCAN+rVV10 single points of a cluster lifted off its slab, with the search for lower states, in the DFT code (3 atoms): 46 s on one H100."]}